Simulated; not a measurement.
{"formula": "V3Ir5", "space_group": "Amm2", "property": "orbital make-up of the electronic states", "method": {"name": "r²SCAN, with Löwdin's projections of the states", "program": "our DFT code", "known_error": "In our tests on 61 crystals, our DFT code and VASP agreed within 0.05 eV on a centre and 1 point on a share nine times in ten, but another choice of orbitals often changes a share by 10 to 60% of itself, and typically moves a centre by 0.1 eV, or by 0.3 for an early metal's d and 0.7 for a metal's p."}, "notes": ["Our DFT code projects the states on free atoms' orbitals, made orthogonal by Löwdin's method, and our own script averages over energy, so counts and shares are approximate.", "A shell's centre is the mean energy of the middle 80% of its filled states, over all its element's atoms, and its marks are the means around their 10% and 90% points. Its count includes its share of the bonds, so a formally empty shell has one too.", "Energies are from the Fermi level, and states are counted down to −12 eV, or −17 for V 3d. A shell may have gaps between its marks, so its centre is a mean and needn't be a level. Weight in a distant band can pull a mark far out, and the centre too.", "Densities of states are of both spins, and are converged to about 5%, except beside narrow peaks and in dips. Those at the Fermi level are averaged over about 0.1 eV, so beside a steep edge they take in its tail.", "The rest of the states lies in shells that aren't named, such as most elements' outer s, or in no orbital, as between the atoms. Most metals' empty p shells aren't projected on, so their neighbours' counts and shares take in part of that weight.", "These states are calculated without spin–orbit coupling, which would split Ir 5d.", "The remaining notes are on the crystal's structure and ground state.", "r²SCAN can give a metal moments that are too large, or that the real one lacks, and can choose the wrong order."], "structure": {"cell": {"a": 4.335, "b": 5.442, "c": 9.339}, "sites": [["V", "2a", 0, 0, 0], ["V", "2a", 0, 0, 0.4946], ["V", "2b", 0.5, 0, 0.6704], ["Ir", "2b", 0.5, 0, 0.1648], ["Ir", "4d", 0, 0.2506, 0.7417], ["Ir", "4e", 0.5, 0.2511, 0.4186]], "relaxed_in": "r²SCAN", "starting_structure": "a guess, made by putting other elements into another crystal's structure, and relaxing or resizing it with learned potentials"}, "values": {"filled_shells": {"V 3d": {"electrons_per_atom": 3.9, "centre_eV": -2.17, "lower_mark_eV": -5.4, "upper_mark_eV": -0.4}, "Ir 5d": {"electrons_per_atom": 7.9, "centre_eV": -3.66, "lower_mark_eV": -6.1, "upper_mark_eV": -1.1}}, "states_at_the_fermi_level_per_eV_per_atom": 0.53, "mean_states_per_eV_per_atom_in_ranges_from_the_fermi_level": {"−1.5 to 0 eV": 1.0, "−0.3 to 0 eV": 0.63, "0 to 0.3 eV": 0.52, "0 to 1.5 eV": 0.84}, "shares_at_the_fermi_level_percent": {"V 3d": 50, "Ir 5d": 36, "the rest": 14}, "states_at_the_fermi_level_per_eV_per_atom_of_its_element": {"V 3d": 0.7, "Ir 5d": 0.31}}, "ground_state": {"method": "r²SCAN", "program": "our DFT code", "energy_above_hull_meV_per_atom": 27, "magnetic_order": "antiferromagnetic"}, "notes_on_the_results": {"notes": ["Within 1.5 eV of the Fermi level the density of states, per eV and atom and averaged over about 0.1 eV, is highest (1.33) at the upper end of that range. Within 1.5 eV of the Fermi level it is lowest (0.50) at +0.05 eV."]}, "run_times": {"this_property": ["Our DFT code, r²SCAN single point with density of states (16 atoms, 224 k-points, 1,260-point k-mesh for the density of states, spin-polarised): 3.0 min on 16 vCPUs (AMD EPYC)."]}}